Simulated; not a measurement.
{"material": "P-6m2 WN(10-10) on P2₁/m HfSe₃(001)", "family": "metals on semiconductors and insulators", "design": {"substrate": "HfSe3", "film": "WN", "fit": 1}, "method": "One abrupt interface between two stoichiometric slabs in vacuum, at 0 K, with the film strained to the substrate. Indices are on the axes of each space group's standard setting. Each crystal was relaxed beforehand in r²SCAN+rVV10 in VASP. The learned potential PET-MAD ranked its faces and endings, and with D3 chose the arrangement, and but for magnetic metals and some other magnets set the film's thinning and inner displacements and each slab's far face, which DFT holds as they are. r²SCAN+rVV10 in our DFT code (PAW, 480 eV, dipole correction) relaxed up to 6 Å on each side of the interface, and the same atoms of each slab alone, for up to three pairs of endings. The values are those of the pair with the highest work of separation less the cost of its two cuts, which is the potential's less what the bare slabs gain in DFT. Band edges are those of the unstrained bulk crystals in HSE06, plus any spin–orbit shift from r²SCAN in VASP, lined up by the atoms' potentials in each slab's middle, and followed to the interface along any field there.", "check_against_measurements": {"summary": "The barriers were compared with published measurements on 249 pairs, whatever face was measured and with a pair's two barriers related by its measured gap, and were 0.45 eV off for electrons and 0.53 for holes (root mean square), with the largest misses on wide gaps. Their differences between two substrates under one metal beat predicting none, though for electrons only narrowly without the gaps of over 5 eV, but those between two metals on one substrate didn't: they were 0.44 eV off against 0.38, though 70% of those measured at 0.2 eV or more had the right sign. The works were compared with those of 62 pairs, mostly from liquid drops on ceramics or glass and then raised by 28% (the median by which the solid metals' calculated surface energies exceed their liquids' measured surface tensions), and were 0.76 J/m² too high on average, most of all on nitrides, SiC and diamond, and their differences were worse than predicting none (1.04 against 0.54 J/m²). The dipole is unchecked. Where two metals' barriers were calculated to differ by 0.65 eV or more, the measured difference was typically a third of that, so a ranking of metals is the calculation's, and may not hold in real contacts. The 25 electron barriers that were calculated at 0.6 eV or less, with 1.5 eV or more for holes, were 0.5 eV too low on average. About a fifth of the library was added after this comparison: most of its magnets, ordered alloys and semimetals, every crystal of over 24 atoms, and those with Pr, Nd or a noble gas. Eleven electron barriers with those metals, seven of them Cr's, were then 0.77 eV off, or 0.43 without Cr on BN, which was 2.2 eV too low. Three more were stopped unfinished.", "properties": {"electron barrier": {"bar": "missed, with an error in a change of substrate of 0.63 eV, against a bar of 0.40 and 1.31 for predicting no change", "least_change_taken_as_resolved": "0.65 eV"}, "hole barrier": {"bar": "missed, with an error in a change of substrate of 0.80 eV, against a bar of 0.40 and 1.71 for predicting no change", "least_change_taken_as_resolved": "0.8 eV"}}, "failed": {"a barrier's change between two metals on one substrate": "an error of 0.44 eV, against a bar of 0.40 and 0.38 for predicting no change", "work of separation": "an error in a change of 1.04 J/m², against a bar of 0.45 and 0.54 for predicting no change"}}, "known_limit": "Against measurements of liquid metals on crystals with a gap, this method's works of separation did worse than predicting no change. They are those of ideal, clean faces, and can be many times the measured ones, above all on diamond, SiC and nitrides.", "warnings": ["Nothing tests how far the two crystals would react in time, or whether this interface could be grown. Other faces, endings or oxygen contents can give very different values."], "caution": "Some of these results are doubtful; see the notes after them.", "substrate": {"formula": "HfSe3", "space_group": "P2_1/m", "lattice_lengths_A": [5.377, 3.723, 9.495], "face": "(001)", "cells_in_the_ending": 1, "outer_planes_before_relaxing": "Se₂, Hf at 1.6 Å, Se at 2.6 Å", "on_the_relaxed_bare_face": "each element's outermost atom lies at a depth of 0.0 Å for Se and 1.6 Å for Hf", "hse06_gap_eV": 0.83, "r2scan_rvv10_gap_without_spin_orbit_coupling_eV": 0.45, "spin_orbit_coupling_included": true, "bare_ionisation_energy_eV": 5.62, "bare_electron_affinity_eV": 4.8}, "film": {"formula": "WN", "space_group": "P-6m2", "lattice_lengths_A": [2.845, 2.845, 2.888], "face": "(10-10)", "cells_in_the_ending": 1, "outer_planes_before_relaxing": "N, W at 0.8 Å, N at 2.5 Å", "on_the_relaxed_bare_face": "each element's outermost atom lies at a depth of 0.0 Å for N and 0.7 Å for W", "note": "The lattice lengths are the unstrained crystal's, and the bare levels the strained film's.", "bare_work_function_eV": 5.14}, "fit": "12 cells of WN(10-10) on 5 of HfSe₃(001), with [1-219] along [120], in 100.1 Å² and 240 atoms; the film is strained by +2.1% and −0.6% in the plane and −0.4% along its normal", "values": {"electron_barrier_eV": 0.34, "hole_barrier_eV": 0.49, "work_of_separation_J_per_m2": 0.39, "shortest_distance_across_A": 3.22, "interface_dipole_eV": 0.01}, "standard_errors": {"electron_barrier_eV": 0.2, "hole_barrier_eV": 0.2, "interface_dipole_eV": 0.2}, "definitions": {"electron_barrier_eV": "The substrate's conduction edge less the Fermi level.", "hole_barrier_eV": "The Fermi level less the substrate's valence edge.", "work_of_separation_J_per_m2": "The energy to part the interface into two relaxed slabs, with the film still strained.", "shortest_distance_across_A": "The shortest distance between an atom of the substrate and one of the film.", "interface_dipole_eV": "How far joining raises the film's levels against the substrate's, from where a common vacuum level puts them.", "standard_errors": "Rough allowances for tied endings, a field in a slab, charge in r²SCAN's bands or a semimetal's gap on the k-mesh. They aren't statistical, and leave out the method's own error."}, "search": ["the learned potential PET-MAD, with D3's dispersion, relaxed 32 placings, and has a work of separation of 0.36 J/m² for this one", "HfSe₃ ends, before relaxing and in one cell of its face, in Se₂, Hf at 1.6 Å, Se at 2.6 Å", "WN ends, before relaxing and in one cell of its face, in N, W at 0.8 Å, N at 2.5 Å"], "other_endings": [], "bonding": "shortest distance across 3.22 Å (N–Se, the film's atom first); contacts within 1.17 times their covalent radii and 0.7 Å of both atoms' shortest: none", "structure": {"cell_A": [[-7.446, 5.377, 0.0], [-3.723, -10.753, 0.0], [0.0, 0.0, 51.84]], "symbols": "Se Se Hf Se Se Hf Se Se Se Se Hf Se Se Hf Se Se Se Se Hf Se Se Hf Se Se Se Se Hf Se Se Hf Se Se Se Se Hf Se Se Hf Se Se Se Se Hf Se Se Hf Se Se Se Se Hf Se Se Hf Se Se Se Se Hf Se Se Hf Se Se Se Se Hf Se Se Hf Se Se Se Se Hf Se Se Hf Se Se Se Se Hf Se Se Hf Se Se Se Se Hf Se Se Hf Se Se Se Se Hf Se Se Hf Se Se Se Se Hf Se Se Hf Se Se Se Se Hf Se Se Hf Se Se W N W N W N W N W N W N W N W N W N W N W N W N W N W N W N W N W N W N W N W N W N W N W N W N W N W N W N W N W N W N W N W N W N W N W N W N W N W N W N W N W N W N W N W N W N W N W N W N W N W N W N W N W N W N W N W N W N W N W N W N", "substrate_atoms": 120, "positions_from_the_learned_potential_A": [[-6.51, -0.21, 6.66], [-6.52, -3.23, 6.68], [-4.66, -4.42, 8.28], [-4.65, -1.73, 9.27], [-6.52, -4.42, 10.25], [-6.52, -1.73, 11.24], [-4.65, -2.92, 12.84], [-4.65, -0.56, 12.87], [-6.52, -4.36, 16.08], [-6.52, -2.0, 16.11], [-4.65, -3.19, 17.71], [-4.65, -0.5, 18.69], [-6.52, -3.19, 19.68], [-6.52, -0.5, 20.65], [-4.65, -1.69, 22.25], [-4.65, -4.71, 22.28], [-6.52, -3.13, 25.5], [-6.52, -0.77, 25.53], [-4.65, -1.96, 27.12], [-4.65, -4.65, 28.11], [-6.52, -1.97, 29.09], [-6.51, -4.65, 30.07], [-4.66, -0.45, 31.67], [-4.66, -3.44, 31.62], [-10.24, -5.59, 6.66], [-6.52, 2.14, 6.68], [-4.66, 0.96, 8.28], [-8.38, -7.1, 9.27], [-6.52, 0.96, 10.25], [-6.52, 3.65, 11.24], [-4.65, 2.45, 12.84], [-8.38, -5.94, 12.87], [-6.52, 1.01, 16.08], [-6.52, 3.38, 16.11], [-4.65, 2.18, 17.71], [-8.38, -5.88, 18.69], [-6.52, 2.18, 19.68], [-10.24, -5.88, 20.65], [-8.38, -7.07, 22.25], [-4.65, 0.67, 22.28], [-6.52, 2.24, 25.5], [-6.52, 4.61, 25.53], [-8.38, -7.34, 27.12], [-4.65, 0.73, 28.1], [-6.52, 3.41, 29.1], [-6.51, 0.72, 30.07], [-8.37, -5.87, 31.61], [-4.65, 1.91, 31.67], [-2.79, -0.21, 6.66], [-2.8, -3.23, 6.68], [-8.38, 0.96, 8.28], [-0.93, -1.73, 9.27], [-2.79, -4.42, 10.25], [-2.79, -1.73, 11.24], [-8.38, 2.45, 12.84], [-0.93, -0.56, 12.87], [-2.79, -4.36, 16.08], [-2.79, -2.0, 16.11], [-8.38, 2.18, 17.71], [-0.93, -0.5, 18.69], [-2.79, -3.19, 19.68], [-2.79, -0.5, 20.65], [-0.93, -1.69, 22.25], [-8.38, 0.67, 22.28], [-2.79, -3.13, 25.5], [-2.79, -0.77, 25.53], [-0.93, -1.96, 27.12], [-8.37, 0.73, 28.1], [-2.78, -1.96, 29.1], [-2.78, -4.65, 30.08], [-0.95, -0.43, 31.69], [-8.35, 1.86, 31.73], [-6.51, -5.59, 6.66], [-6.52, -8.61, 6.68], [-4.66, -9.79, 8.28], [-4.65, -7.1, 9.27], [-2.79, 0.96, 10.25], [-6.52, -7.11, 11.24], [-4.65, -8.3, 12.84], [-4.65, -5.94, 12.87], [-2.79, 1.01, 16.08], [-6.52, -7.38, 16.11], [-4.65, -8.57, 17.71], [-4.65, -5.88, 18.69], [-6.52, -8.57, 19.68], [-6.52, -5.88, 20.65], [-4.65, -7.07, 22.25], [-0.93, 0.67, 22.28], [-6.52, -8.51, 25.5], [-6.52, -6.14, 25.53], [-4.65, -7.34, 27.12], [-4.65, -10.02, 28.1], [-6.51, -7.34, 29.09], [-2.79, 0.73, 30.07], [-4.62, -5.79, 31.73], [-4.67, -8.84, 31.69], [-2.79, -5.59, 6.66], [-10.24, -3.23, 6.68], [-8.38, -4.42, 8.28], [-8.38, -1.73, 9.27], [-10.24, -4.42, 10.25], [-2.79, -7.11, 11.24], [-8.38, -2.92, 12.84], [-8.38, -0.56, 12.87], [-10.24, -4.36, 16.08], [-2.79, -7.38, 16.11], [-8.38, -3.19, 17.71], [-8.38, -0.5, 18.69], [-10.24, -3.19, 19.68], [-2.79, -5.88, 20.65], [-8.38, -1.69, 22.25], [-8.38, -4.71, 22.28], [-10.24, -3.13, 25.5], [-2.79, -6.14, 25.53], [-8.38, -1.96, 27.12], [-8.38, -4.64, 28.1], [-2.79, -7.34, 29.1], [-10.25, -4.65, 30.07], [-8.37, -0.48, 31.67], [-8.41, -3.52, 31.72], [-8.47, -1.11, 45.18], [-2.89, -7.38, 44.48], [-8.93, -2.45, 42.83], [-3.35, -8.72, 41.99], [-8.47, -1.11, 40.37], [-2.89, -7.38, 39.55], [-8.95, -2.45, 37.9], [-3.36, -8.73, 37.14], [-8.48, -1.11, 35.48], [-2.89, -7.39, 34.79], [-3.82, -5.59, 45.18], [-5.68, -6.48, 44.48], [-4.28, -6.93, 42.83], [-6.14, -7.83, 41.99], [-3.82, -5.59, 40.37], [-5.68, -6.48, 39.55], [-4.29, -6.94, 37.9], [-6.15, -7.83, 37.14], [-3.82, -5.59, 35.48], [-5.7, -6.49, 34.81], [-6.61, -4.69, 45.18], [-8.47, -5.59, 44.48], [-7.07, -6.04, 42.83], [-8.94, -6.93, 41.99], [-6.61, -4.69, 40.37], [-8.48, -5.59, 39.55], [-7.08, -6.04, 37.91], [-8.94, -6.94, 37.14], [-6.61, -4.69, 35.5], [-8.47, -5.59, 34.82], [-9.4, -3.8, 45.18], [-3.82, -10.07, 44.48], [-9.86, -5.14, 42.83], [-0.56, -0.66, 41.99], [-9.41, -3.79, 40.37], [-3.82, -10.07, 39.55], [-9.88, -5.14, 37.91], [-0.56, -0.66, 37.14], [-9.41, -3.8, 35.49], [-3.81, -10.08, 34.81], [-4.75, -8.28, 45.18], [-2.89, 1.58, 44.48], [-5.21, -9.62, 42.83], [-3.35, 0.24, 41.99], [-4.75, -8.27, 40.37], [-2.89, 1.58, 39.55], [-5.22, -9.62, 37.9], [-3.35, 0.23, 37.14], [-4.75, -8.28, 35.48], [-2.89, 1.57, 34.8], [-7.54, -7.38, 45.18], [-5.68, 2.48, 44.48], [-4.28, 2.03, 42.83], [-6.14, 1.13, 41.99], [-7.54, -7.38, 40.37], [-5.68, 2.48, 39.55], [-4.29, 2.03, 37.9], [-6.15, 1.13, 37.14], [-7.54, -7.38, 35.49], [-5.68, 2.48, 34.8], [-6.61, 4.27, 45.18], [-1.02, -2.0, 44.48], [-7.07, 2.92, 42.83], [-1.49, -3.35, 41.99], [-6.61, 4.27, 40.37], [-1.03, -2.0, 39.55], [-7.08, 2.92, 37.91], [-1.49, -3.35, 37.14], [-6.61, 4.27, 35.5], [-1.03, -2.01, 34.81], [-1.96, -0.21, 45.18], [-3.82, -1.11, 44.48], [-2.42, -1.56, 42.83], [-4.28, -2.45, 41.99], [-1.96, -0.21, 40.37], [-3.82, -1.11, 39.55], [-2.43, -1.56, 37.91], [-4.28, -2.45, 37.14], [-1.96, -0.21, 35.49], [-3.82, -1.12, 34.81], [-4.75, 0.68, 45.18], [-6.61, -0.21, 44.48], [-5.21, -0.66, 42.83], [-7.08, -1.56, 41.99], [-4.75, 0.69, 40.37], [-6.61, -0.21, 39.55], [-5.22, -0.66, 37.91], [-7.08, -1.56, 37.14], [-4.75, 0.68, 35.49], [-6.61, -0.21, 34.8], [-7.54, 1.58, 45.18], [-1.95, -4.69, 44.48], [-8.0, 0.24, 42.83], [-2.42, -6.04, 41.99], [-7.54, 1.58, 40.37], [-1.96, -4.69, 39.55], [-8.01, 0.24, 37.9], [-2.43, -6.04, 37.13], [-7.54, 1.58, 35.48], [-1.97, -4.69, 34.8], [-2.89, -2.9, 45.18], [-4.75, -3.8, 44.48], [-3.35, -4.25, 42.83], [-5.21, -5.14, 41.99], [-2.89, -2.9, 40.37], [-4.75, -3.8, 39.55], [-3.36, -4.25, 37.9], [-5.22, -5.15, 37.14], [-2.89, -2.9, 35.5], [-4.76, -3.81, 34.82], [-5.68, -2.01, 45.18], [-7.54, -2.9, 44.48], [-6.14, -3.35, 42.83], [-8.01, -4.24, 41.99], [-5.68, -2.0, 40.37], [-7.55, -2.9, 39.55], [-6.15, -3.35, 37.91], [-8.01, -4.25, 37.15], [-5.68, -2.0, 35.49], [-7.53, -2.9, 34.81]], "relaxed_positions_A": [[-6.51, -0.21, 6.66], [-6.52, -3.23, 6.68], [-4.66, -4.42, 8.28], [-4.65, -1.73, 9.27], [-6.52, -4.42, 10.25], [-6.52, -1.73, 11.24], [-4.65, -2.92, 12.84], [-4.65, -0.56, 12.87], [-6.52, -4.36, 16.08], [-6.52, -2.0, 16.11], [-4.65, -3.19, 17.71], [-4.65, -0.5, 18.69], [-6.52, -3.19, 19.68], [-6.52, -0.5, 20.65], [-4.65, -1.69, 22.25], [-4.65, -4.71, 22.28], [-6.52, -3.13, 25.5], [-6.52, -0.77, 25.53], [-4.65, -1.96, 27.12], [-4.65, -4.65, 28.1], [-6.52, -1.96, 29.09], [-6.51, -4.65, 30.06], [-4.66, -0.45, 31.67], [-4.66, -3.44, 31.63], [-10.24, -5.59, 6.66], [-6.52, 2.14, 6.68], [-4.66, 0.96, 8.28], [-8.38, -7.1, 9.27], [-6.52, 0.96, 10.25], [-6.52, 3.65, 11.24], [-4.65, 2.45, 12.84], [-8.38, -5.94, 12.87], [-6.52, 1.01, 16.08], [-6.52, 3.38, 16.11], [-4.65, 2.18, 17.71], [-8.38, -5.88, 18.69], [-6.52, 2.18, 19.68], [-10.24, -5.88, 20.65], [-8.38, -7.07, 22.25], [-4.65, 0.67, 22.28], [-6.52, 2.24, 25.5], [-6.52, 4.61, 25.53], [-8.38, -7.34, 27.12], [-4.65, 0.73, 28.1], [-6.52, 3.41, 29.09], [-6.51, 0.73, 30.06], [-8.37, -5.85, 31.62], [-4.65, 1.91, 31.66], [-2.79, -0.21, 6.66], [-2.8, -3.23, 6.68], [-8.38, 0.96, 8.28], [-0.93, -1.73, 9.27], [-2.79, -4.42, 10.25], [-2.79, -1.73, 11.24], [-8.38, 2.45, 12.84], [-0.93, -0.56, 12.87], [-2.79, -4.36, 16.08], [-2.79, -2.0, 16.11], [-8.38, 2.18, 17.71], [-0.93, -0.5, 18.69], [-2.79, -3.19, 19.68], [-2.79, -0.5, 20.65], [-0.93, -1.69, 22.25], [-8.38, 0.67, 22.28], [-2.79, -3.13, 25.5], [-2.79, -0.77, 25.53], [-0.93, -1.96, 27.12], [-8.37, 0.73, 28.1], [-2.79, -1.96, 29.09], [-2.79, -4.65, 30.06], [-0.94, -0.44, 31.69], [-8.36, 1.89, 31.7], [-6.51, -5.59, 6.66], [-6.52, -8.61, 6.68], [-4.66, -9.79, 8.28], [-4.65, -7.1, 9.27], [-2.79, 0.96, 10.25], [-6.52, -7.11, 11.24], [-4.65, -8.3, 12.84], [-4.65, -5.94, 12.87], [-2.79, 1.01, 16.08], [-6.52, -7.38, 16.11], [-4.65, -8.57, 17.71], [-4.65, -5.88, 18.69], [-6.52, -8.57, 19.68], [-6.52, -5.88, 20.65], [-4.65, -7.07, 22.25], [-0.93, 0.67, 22.28], [-6.52, -8.51, 25.5], [-6.52, -6.14, 25.53], [-4.65, -7.34, 27.12], [-4.66, -10.02, 28.1], [-6.51, -7.34, 29.09], [-2.8, 0.73, 30.06], [-4.63, -5.8, 31.7], [-4.66, -8.84, 31.68], [-2.79, -5.59, 6.66], [-10.24, -3.23, 6.68], [-8.38, -4.42, 8.28], [-8.38, -1.73, 9.27], [-10.24, -4.42, 10.25], [-2.79, -7.11, 11.24], [-8.38, -2.92, 12.84], [-8.38, -0.56, 12.87], [-10.24, -4.36, 16.08], [-2.79, -7.38, 16.11], [-8.38, -3.19, 17.71], [-8.38, -0.5, 18.69], [-10.24, -3.19, 19.68], [-2.79, -5.88, 20.65], [-8.38, -1.69, 22.25], [-8.38, -4.71, 22.28], [-10.24, -3.13, 25.5], [-2.79, -6.14, 25.53], [-8.38, -1.96, 27.12], [-8.38, -4.64, 28.09], [-2.79, -7.34, 29.09], [-10.24, -4.65, 30.06], [-8.37, -0.47, 31.67], [-8.4, -3.49, 31.69], [-8.47, -1.11, 45.22], [-2.88, -7.39, 44.52], [-8.93, -2.46, 42.87], [-3.35, -8.73, 42.03], [-8.47, -1.11, 40.41], [-2.89, -7.38, 39.59], [-8.94, -2.46, 37.93], [-3.36, -8.72, 37.18], [-8.48, -1.12, 35.51], [-2.89, -7.38, 34.8], [-3.82, -5.59, 45.22], [-5.68, -6.49, 44.52], [-4.28, -6.94, 42.87], [-6.14, -7.83, 42.03], [-3.82, -5.59, 40.41], [-5.68, -6.49, 39.59], [-4.29, -6.93, 37.93], [-6.14, -7.83, 37.18], [-3.82, -5.59, 35.52], [-5.7, -6.49, 34.82], [-6.61, -4.7, 45.22], [-8.47, -5.59, 44.52], [-7.07, -6.04, 42.87], [-8.94, -6.94, 42.03], [-6.61, -4.69, 40.41], [-8.48, -5.59, 39.59], [-7.08, -6.04, 37.94], [-8.94, -6.93, 37.19], [-6.61, -4.69, 35.53], [-8.48, -5.59, 34.83], [-9.4, -3.8, 45.22], [-3.82, -10.07, 44.52], [-9.86, -5.15, 42.87], [-0.56, -0.66, 42.03], [-9.4, -3.8, 40.41], [-3.82, -10.07, 39.59], [-9.87, -5.14, 37.94], [-0.56, -0.66, 37.18], [-9.41, -3.8, 35.52], [-3.81, -10.07, 34.82], [-4.75, -8.28, 45.22], [-2.88, 1.58, 44.52], [-5.21, -9.63, 42.87], [-3.35, 0.23, 42.03], [-4.75, -8.28, 40.41], [-2.89, 1.58, 39.59], [-5.22, -9.63, 37.93], [-3.36, 0.23, 37.18], [-4.75, -8.27, 35.51], [-2.89, 1.57, 34.81], [-7.54, -7.39, 45.22], [-5.68, 2.47, 44.52], [-4.28, 2.02, 42.87], [-6.14, 1.13, 42.03], [-7.54, -7.38, 40.41], [-5.68, 2.47, 39.59], [-4.29, 2.03, 37.94], [-6.15, 1.13, 37.18], [-7.54, -7.38, 35.52], [-5.69, 2.48, 34.82], [-6.61, 4.26, 45.22], [-1.02, -2.01, 44.52], [-7.07, 2.92, 42.87], [-1.49, -3.35, 42.03], [-6.61, 4.27, 40.41], [-1.03, -2.01, 39.59], [-7.08, 2.92, 37.94], [-1.5, -3.35, 37.18], [-6.62, 4.26, 35.53], [-1.03, -2.0, 34.82], [-1.96, -0.22, 45.22], [-3.82, -1.11, 44.52], [-2.42, -1.56, 42.87], [-4.28, -2.46, 42.03], [-1.96, -0.21, 40.41], [-3.82, -1.11, 39.59], [-2.43, -1.56, 37.94], [-4.28, -2.45, 37.19], [-1.96, -0.21, 35.52], [-3.81, -1.12, 34.82], [-4.75, 0.68, 45.22], [-6.61, -0.22, 44.52], [-5.21, -0.67, 42.87], [-7.08, -1.56, 42.03], [-4.75, 0.68, 40.41], [-6.61, -0.22, 39.59], [-5.22, -0.66, 37.94], [-7.09, -1.55, 37.18], [-4.75, 0.68, 35.52], [-6.61, -0.21, 34.81], [-7.54, 1.57, 45.22], [-1.95, -4.7, 44.52], [-8.0, 0.23, 42.87], [-2.42, -6.04, 42.03], [-7.54, 1.58, 40.41], [-1.96, -4.7, 39.59], [-8.01, 0.24, 37.93], [-2.42, -6.04, 37.18], [-7.55, 1.57, 35.52], [-1.97, -4.69, 34.81], [-2.89, -2.91, 45.22], [-4.75, -3.8, 44.52], [-3.35, -4.25, 42.87], [-5.21, -5.14, 42.03], [-2.89, -2.9, 40.41], [-4.75, -3.8, 39.59], [-3.36, -4.25, 37.94], [-5.22, -5.15, 37.19], [-2.89, -2.9, 35.53], [-4.76, -3.8, 34.83], [-5.68, -2.01, 45.22], [-7.54, -2.9, 44.52], [-6.14, -3.35, 42.87], [-8.01, -4.25, 42.03], [-5.68, -2.01, 40.41], [-7.54, -2.9, 39.59], [-6.15, -3.35, 37.94], [-8.01, -4.24, 37.19], [-5.68, -2.0, 35.52], [-7.53, -2.9, 34.82]], "largest_force_eV_per_A": 0.032}, "notes_on_the_results": {"warnings": ["The Fermi level has reached r²SCAN's own conduction band, whose carriers hold it back, so the barriers are less sure. The edges are read just behind the relaxed atoms."]}, "run_times": ["structure search with the learned potential PET-MAD and D3 (240 atoms): 351 s on 16 vCPUs (Intel Xeon).", "r²SCAN+rVV10 potentials and edges of a bulk crystal in our DFT code (8 atoms): 6 s on 16 vCPUs (AMD EPYC).", "HSE06 band edges of a bulk crystal in our DFT code (8 atoms): 15 s on 16 vCPUs (AMD EPYC).", "r²SCAN+rVV10 relaxation of a slab in our DFT code, 3 runs (120 to 240 atoms): 126 to 947 s each on 16 vCPUs (AMD EPYC, Intel Xeon).", "r²SCAN+rVV10 single point of a slab in our DFT code (240 atoms): 736 s on 60 vCPUs (Intel Xeon).", "r²SCAN+rVV10 single point of a slab in our DFT code, 2 runs (120 atoms): 195 to 380 s each on 16 vCPUs (AMD EPYC, Intel Xeon)."]}